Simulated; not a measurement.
{"formula": "Ba2CuIn3", "space_group": "Cm", "property": "magnetic ground state among collinear orders", "method": {"name": "r²SCAN", "program": "dft", "known_error": "On metals with no moment on V to Ni or in an f shell in our tests, it told rightly whether a magnet has a net moment or is an antiferromagnet in 4 of 7, gave moments to 7 of 18 that have no magnetic order, and made weak magnets' moments several times too large. Its competing phases and elements may have used any of our builds. Put on one zero, their energies agreed within 0.13 meV per atom in nine of ten, but about one magnetic run in fifty ended in another state."}, "notes": ["The moments are spins alone, and a site's is that within a sphere whose radius is about 0.4 of its atom's shortest bond.", "A label such as Ba2 counts that element's sites, in the structure's order.", "The polarisation is averaged over about 0.1 eV.", "This is the lowest state found from two collinear starts."], "caution": "Some of these results are doubtful; see the notes after them.", "structure": {"cell": {"a": 11.785, "b": 5.061, "c": 8.437, "beta": 133.98}, "sites": [["Ba", "2a", 0, 0, 0], ["Ba", "2a", 0.1218, 0, 0.6097], ["Cu", "2a", 0.3991, 0, 0.5637], ["In", "2a", 0.3922, 0, 0.2198], ["In", "2a", 0.6951, 0, -0.0042], ["In", "2a", 0.7415, 0, 0.406]], "relaxed_in": "r²SCAN", "starting_structure": "a guess, made by putting other elements into a known structure and scaling its cell"}, "values": {"magnetic_order": "ferromagnetic", "kind_of_order_is_decided_in_this_method": false, "net_moment_μB_per_formula_unit": 0.38, "magnetisation_T": 0.024, "site_moments_μB": {"Ba2": 0.03}, "spin_polarisation_at_fermi_level_percent": 3}, "ground_state": {"method": "r²SCAN", "program": "dft", "energy_above_hull_meV_per_atom": 88}, "notes_on_the_results": {"notes": ["The magnetic order is undecided, since no order with opposed spins was tried. The values are for parallel spins. DFT often gives a metal weak moments that the real one lacks, so this one's may not be real."]}}